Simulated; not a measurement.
{"series": "Diffusion of Si along the Σ11 (113)[1-10] symmetric tilt boundary of metals", "what_changes": "the host", "about": "These values are gathered from the members' own records, and the series may have further members that aren't given here. A pair of members is compared in the methods that have both. The methods disagree on it if two put it in opposite orders, each by more than any stated margin, and it's otherwise too close to tell if one is within that margin. Signs are counted likewise. A percentage is null where the mean size is within the margin. Agreement between methods doesn't show that they're right.", "quantities": [{"quantity": "activation energy in the easiest direction, in eV", "methods_and_checks": ["r²SCAN forms and saddles in the DFT code, from a learned potential's search, with the other methods as single points on those structures, scaled to their own lattices. They're at 0 K, with one defect in a small periodic cell. Each activation energy counts from the lowest state in its own cell, so a boundary that binds the mover can have a higher one than the crystal and still carry more. H, B, C, N and O were made to travel only as interstitials. This sort missed its lab check, of activation energies in metals. Differences between guests in one metal were off by 0.41 eV, or 148% of their measured size. Differences between metals' self-diffusion were off by 0.50 eV, or 54% of their measured size. Most guests' measurements are of the triple product, which includes segregation, and were compared with the route's top over the guest in the perfect crystal. The median of three of our higher-energy boundaries stood for a polycrystal. Each was taken in its easiest direction, though a real polycrystal needs the harder ones too."], "members": [{"member": "Al (fcc)", "r²SCAN": 1.0, "PBEsol": 0.96, "RPBE": 0.84}, {"member": "Cu (fcc)", "r²SCAN": 1.31, "PBEsol": 1.4, "RPBE": 1.15}, {"member": "Mo (bcc)", "r²SCAN": 1.9, "PBEsol": 1.85, "RPBE": 1.72}, {"member": "Rh (fcc)", "r²SCAN": 2.59, "PBEsol": 2.83, "RPBE": 2.4}, {"member": "Ag (fcc)", "r²SCAN": 1.09, "PBEsol": 1.26, "RPBE": 0.9}, {"member": "W (bcc)", "r²SCAN": 1.94, "PBEsol": 1.89, "RPBE": 1.74}, {"member": "Ir (fcc)", "r²SCAN": 2.7, "PBEsol": 3.0, "RPBE": 2.5}, {"member": "Au (fcc)", "r²SCAN": 0.45, "PBEsol": 0.78, "RPBE": 0.42}], "agreement": {"margin": 0.05, "all methods": {"on_each_member's_sign": {"agree": 8, "disagree": 0}, "on_each_pair's_order": {"agree": 27, "disagree": 0, "too_close_to_tell": 1}}, "PBEsol against r²SCAN": {"on_each_member's_sign": {"agree": 8, "disagree": 0}, "on_each_pair's_order": {"agree": 27, "disagree": 0, "too_close_to_tell": 1}, "mean_difference": 0.124, "mean_absolute_difference_as_percent_of_the_mean_size": 9.8, "mean_absolute_difference_in_changes_between_members_as_percent_of_their_mean_size": 19.9}, "RPBE against r²SCAN": {"on_each_member's_sign": {"agree": 8, "disagree": 0}, "on_each_pair's_order": {"agree": 27, "disagree": 0, "too_close_to_tell": 1}, "mean_difference": -0.164, "mean_absolute_difference_as_percent_of_the_mean_size": 10.1, "mean_absolute_difference_in_changes_between_members_as_percent_of_their_mean_size": 5.6}}}, {"quantity": "segregation energy of the lowest state, in eV (negative where it's bound)", "methods_and_checks": ["r²SCAN forms and saddles in the DFT code, from a learned potential's search, with the other methods as single points on those structures, scaled to their own lattices. They're at 0 K, with one defect in a small periodic cell. Each activation energy counts from the lowest state in its own cell, so a boundary that binds the mover can have a higher one than the crystal and still carry more. H, B, C, N and O were made to travel only as interstitials. This sort missed its lab check, of activation energies in metals. Differences between guests in one metal were off by 0.41 eV, or 148% of their measured size. Differences between metals' self-diffusion were off by 0.50 eV, or 54% of their measured size. Most guests' measurements are of the triple product, which includes segregation, and were compared with the route's top over the guest in the perfect crystal. The median of three of our higher-energy boundaries stood for a polycrystal. Each was taken in its easiest direction, though a real polycrystal needs the harder ones too."], "members": [{"member": "Al (fcc)", "r²SCAN": -0.16, "PBEsol": -0.11, "RPBE": -0.11}, {"member": "Cu (fcc)", "r²SCAN": -0.07, "PBEsol": -0.09, "RPBE": -0.06}, {"member": "Mo (bcc)", "r²SCAN": -1.39, "PBEsol": -1.24, "RPBE": -1.26}, {"member": "Rh (fcc)", "r²SCAN": -0.29, "PBEsol": -0.31, "RPBE": -0.29}, {"member": "Ag (fcc)", "r²SCAN": -0.06, "PBEsol": -0.12, "RPBE": -0.05}, {"member": "W (bcc)", "r²SCAN": -1.9, "PBEsol": -1.7, "RPBE": -1.7}, {"member": "Ir (fcc)", "r²SCAN": -0.54, "PBEsol": -0.54, "RPBE": -0.51}, {"member": "Au (fcc)", "r²SCAN": -0.44, "PBEsol": -0.37, "RPBE": -0.41}], "agreement": {"margin": 0.05, "all methods": {"on_each_member's_sign": {"agree": 7, "disagree": 0, "too_close_to_tell": 1}, "on_each_pair's_order": {"agree": 25, "disagree": 0, "too_close_to_tell": 3}}, "PBEsol against r²SCAN": {"on_each_member's_sign": {"agree": 8, "disagree": 0}, "on_each_pair's_order": {"agree": 25, "disagree": 0, "too_close_to_tell": 3}, "mean_difference": 0.0462, "mean_absolute_difference_as_percent_of_the_mean_size": 11.8, "mean_absolute_difference_in_changes_between_members_as_percent_of_their_mean_size": 14.4}, "RPBE against r²SCAN": {"on_each_member's_sign": {"agree": 7, "disagree": 0, "too_close_to_tell": 1}, "on_each_pair's_order": {"agree": 26, "disagree": 0, "too_close_to_tell": 2}, "mean_difference": 0.0575, "mean_absolute_difference_as_percent_of_the_mean_size": 9.5, "mean_absolute_difference_in_changes_between_members_as_percent_of_their_mean_size": 10.2}}}, {"quantity": "activation energy in the easiest direction less the perfect crystal's, in eV", "methods_and_checks": ["r²SCAN forms and saddles in the DFT code, from a learned potential's search, with the other methods as single points on those structures, scaled to their own lattices. They're at 0 K, with one defect in a small periodic cell. Each activation energy counts from the lowest state in its own cell, so a boundary that binds the mover can have a higher one than the crystal and still carry more. H, B, C, N and O were made to travel only as interstitials. This sort missed its lab check, of activation energies in metals. Differences between guests in one metal were off by 0.41 eV, or 148% of their measured size. Differences between metals' self-diffusion were off by 0.50 eV, or 54% of their measured size. Most guests' measurements are of the triple product, which includes segregation, and were compared with the route's top over the guest in the perfect crystal. The median of three of our higher-energy boundaries stood for a polycrystal. Each was taken in its easiest direction, though a real polycrystal needs the harder ones too."], "members": [{"member": "Al (fcc)", "r²SCAN": -0.35, "PBEsol": -0.32, "RPBE": -0.27}, {"member": "Cu (fcc)", "r²SCAN": -0.5, "PBEsol": -0.46, "RPBE": -0.41}, {"member": "Mo (bcc)", "r²SCAN": -2.34, "PBEsol": -2.22, "RPBE": -2.06}, {"member": "Rh (fcc)", "r²SCAN": -0.27, "PBEsol": -0.41, "RPBE": -0.21}, {"member": "Ag (fcc)", "r²SCAN": -0.07, "PBEsol": -0.1, "RPBE": -0.07}, {"member": "W (bcc)", "r²SCAN": -3.31, "PBEsol": -3.09, "RPBE": -2.94}, {"member": "Ir (fcc)", "r²SCAN": -0.51, "PBEsol": -0.6, "RPBE": -0.48}, {"member": "Au (fcc)", "r²SCAN": 0.17, "PBEsol": 0.15, "RPBE": 0.2}], "agreement": {"margin": 0.05, "all methods": {"on_each_member's_sign": {"agree": 8, "disagree": 0}, "on_each_pair's_order": {"agree": 25, "disagree": 1, "too_close_to_tell": 2}}, "PBEsol against r²SCAN": {"on_each_member's_sign": {"agree": 8, "disagree": 0}, "on_each_pair's_order": {"agree": 25, "disagree": 1, "too_close_to_tell": 2}, "mean_difference": 0.0162, "mean_absolute_difference_as_percent_of_the_mean_size": 9.2, "mean_absolute_difference_in_changes_between_members_as_percent_of_their_mean_size": 10.5}, "RPBE against r²SCAN": {"on_each_member's_sign": {"agree": 8, "disagree": 0}, "on_each_pair's_order": {"agree": 27, "disagree": 0, "too_close_to_tell": 1}, "mean_difference": 0.117, "mean_absolute_difference_as_percent_of_the_mean_size": 12.5, "mean_absolute_difference_in_changes_between_members_as_percent_of_their_mean_size": 11.0}}}, {"quantity": "activation energy of that mover's dilute flux in the easiest direction less the perfect crystal's, in eV (with the segregation energy counted)", "methods_and_checks": ["r²SCAN forms and saddles in the DFT code, from a learned potential's search, with the other methods as single points on those structures, scaled to their own lattices. They're at 0 K, with one defect in a small periodic cell. Each activation energy counts from the lowest state in its own cell, so a boundary that binds the mover can have a higher one than the crystal and still carry more. H, B, C, N and O were made to travel only as interstitials. This sort missed its lab check, of activation energies in metals. Differences between guests in one metal were off by 0.41 eV, or 148% of their measured size. Differences between metals' self-diffusion were off by 0.50 eV, or 54% of their measured size. Most guests' measurements are of the triple product, which includes segregation, and were compared with the route's top over the guest in the perfect crystal. The median of three of our higher-energy boundaries stood for a polycrystal. Each was taken in its easiest direction, though a real polycrystal needs the harder ones too."], "members": [{"member": "Al (fcc)", "r²SCAN": -0.51, "PBEsol": -0.43, "RPBE": -0.38}, {"member": "Cu (fcc)", "r²SCAN": -0.58, "PBEsol": -0.55, "RPBE": -0.47}, {"member": "Mo (bcc)", "r²SCAN": -3.73, "PBEsol": -3.46, "RPBE": -3.32}, {"member": "Rh (fcc)", "r²SCAN": -0.56, "PBEsol": -0.72, "RPBE": -0.5}, {"member": "Ag (fcc)", "r²SCAN": -0.12, "PBEsol": -0.21, "RPBE": -0.13}, {"member": "W (bcc)", "r²SCAN": -5.22, "PBEsol": -4.79, "RPBE": -4.64}, {"member": "Ir (fcc)", "r²SCAN": -1.05, "PBEsol": -1.14, "RPBE": -1.0}, {"member": "Au (fcc)", "r²SCAN": -0.27, "PBEsol": -0.22, "RPBE": -0.21}], "agreement": {"margin": 0.05, "all methods": {"on_each_member's_sign": {"agree": 8, "disagree": 0}, "on_each_pair's_order": {"agree": 25, "disagree": 0, "too_close_to_tell": 3}}, "PBEsol against r²SCAN": {"on_each_member's_sign": {"agree": 8, "disagree": 0}, "on_each_pair's_order": {"agree": 25, "disagree": 0, "too_close_to_tell": 3}, "mean_difference": 0.065, "mean_absolute_difference_as_percent_of_the_mean_size": 10.0, "mean_absolute_difference_in_changes_between_members_as_percent_of_their_mean_size": 11.8}, "RPBE against r²SCAN": {"on_each_member's_sign": {"agree": 8, "disagree": 0}, "on_each_pair's_order": {"agree": 26, "disagree": 0, "too_close_to_tell": 2}, "mean_difference": 0.174, "mean_absolute_difference_as_percent_of_the_mean_size": 11.7, "mean_absolute_difference_in_changes_between_members_as_percent_of_their_mean_size": 11.3}}}]}